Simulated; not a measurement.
{"property": "how strain changes a point defect's energies", "host": "zinc-blende GaP", "formula": "GaP", "defect": "Cd on a site of Ga paired with a vacancy of Ga", "symbol": "Cd_Ga–v_Ga", "method": "Plane-wave PAW DFT, in a supercell of 256 sites with one k-point away from Γ, Gaussian smearing of 0.01 eV and no symmetry, at 0 K and without vibrations, dispersion or spin–orbit coupling. Each charge starts from its own lowest site, structure and spin, which a search of many sites, rebonded shapes and random moves had found in r²SCAN and HSE06, without strain and with an older build. Other low shapes or spins were tried again here, and any that came lower was taken. HSE06 relaxed the atoms to 0.005 eV/Å without strain, and to 0.01 at each strain of the series. DD-r²SCAN and r²SCAN each moved the atoms again, without strain. Each method has its own lattice and elastic constants, and its cutoff's middle is 390 eV in HSE06, 450 eV in DD-r²SCAN and 450 eV in r²SCAN. DD-r²SCAN is a dielectric-dependent global hybrid on r²SCAN, whose 10.7% of exact exchange is the inverse of r²SCAN's optical permittivity. G₀W₀ gives only the slope of the host's gap, on r²SCAN's orbitals and lattice and among 6×6×6 k-points. Each relaxed cell was searched for lower electronic states, with an open shell's net spin held. A strained one starts from the unstrained structure and magnetic order, so another form may come lower under strain. Dipoles come from the stress less the perfect supercell's, averaged over the defect's own symmetry. Charged formation energies have Kumagai and Oba's correction, with r²SCAN's static permittivity and its slope in the strain. Their dipoles take the band edge's own slope, in place of the program's estimated offset.", "known_error": "Against measurements, and as a share of their mean size, HSE06 missed the volumes of 12 dopants in Si, Ge, GaAs and diamond by 20% on average, the pressure shifts of 16 levels in Si, Ge, GaAs and InP by 19%, and the traceless dipoles of 6 defects in Si and diamond by 26%, with every clear sign right. Most of those levels' shifts are largely the band's own. No other host was checked, and so no oxide or nitride.", "definitions": "Strain and stress are positive in tension. The conventional cell's a lies along x and its b in the plane of x and y, and tensors are listed as xx, yy, zz, yz, xz and xy. The elastic dipole is minus the formation energy's slope in the strain, with the atoms' chemical potentials fixed. The relaxation volume is that energy's slope in the pressure, where 1 Å³ is 6.24 meV/GPa. It's the crystal's change of volume at a fixed number of sites. An atom's listed neighbours are only its nearest, and may leave out bonds that are over about a tenth longer. So these volumes and the series leave out the new site that a vacancy's atom may take elsewhere, which its formation volume and enthalpy would include. A charged defect's values depend on where its electrons go, and have the Fermi level tied to the valence band's top unless they name the conduction band. Where a strain splits either edge, dipoles and slopes take its mean, while the series takes the highest valence state and the lowest conduction one. Under biaxial strain the crystal is a film on the named plane with a free face, and under uniaxial stress a bar along the named direction with free sides, both by linear elasticity. Slopes are for the printed orientation under each equivalent plane or direction. The series takes at each sign the one that lowers the energy most, as if the defect could turn. Each charge is oriented and turned by itself, so the difference of two charges' printed slopes needn't be a level's.", "notes": ["At the charge -3: In the search this pair lay above its separated parts at every Fermi level, so it isn't bound, and would last only while they can't move.", "At the charge -4: In the search this pair lay above its separated parts at every Fermi level, so it isn't bound, and would last only while they can't move.", "By the search it can also take the charge 0, at which it wasn't strained.", "In HSE06 the correction for the charge's images gives +4 Å³ of the relaxation volume of the charge -4, which is less sure for that."], "host_crystal": {"space_group": "F-43m", "a_b_c_Å": {"HSE06": [5.465, 5.465, 5.465], "DD-r²SCAN": [5.444, 5.444, 5.444], "r²SCAN": [5.452, 5.452, 5.452]}, "volume_per_atom_Å3": {"HSE06": 20.4, "DD-r²SCAN": 20.17, "r²SCAN": 20.26}, "bulk_modulus_GPa": {"HSE06": 88, "DD-r²SCAN": 91, "r²SCAN": 88}, "elastic_constants_in_HSE06_GPa": {"C11": 142, "C12": 61, "C44": 72}, "band_gap_eV": {"HSE06": 2.27, "DD-r²SCAN": 2.35, "r²SCAN": 1.85}, "gap_under_pressure_meV_per_GPa": {"HSE06": -20.1, "DD-r²SCAN": -17.8, "r²SCAN": -19.1, "G₀W₀": -13.3}, "dipole_to_add_per_unit_charge_for_the_conduction_band_in_HSE06_eV": [-1.8, -1.8, -1.8, 0.0, 0.0, 0.0]}, "states": [{"charge": -2, "net_spin_μB": 0, "structure_in_HSE06": {"point_group_within_0.04_Å": "m", "in_words": "One Cd has 3 P at 2.50 to 2.60 Å and 1 P at 2.82 Å, and lies 0.35 Å from a site of Ga, which in the perfect crystal has 4 neighbours at a mean 2.37 Å. A site of Ga, which in the perfect crystal has 4 neighbours at a mean 2.37 Å, is empty, with 1 P at 1.74 Å, 1 P at 1.97 Å and 2 P at 2.22 Å from its middle. The host's other largest moves are P by 0.86 Å, P by 0.60 Å and Ga by 0.31 Å.", "nearest_atoms_Å": ["Cd 1.24 0.01 1.24", "P -0.49 -1.38 -0.49", "P -2.19 -1.46 -2.19", "P -2.52 1.28 0.03", "P 0.03 1.28 -2.52", "P 2.88 1.43 -0.01", "P -0.01 1.43 2.88", "P 2.79 -1.41 2.79", "Ga -3.76 0.04 -3.76"]}, "Bader_charges_and_volumes_in_HSE06": "Cd +0.66 e and 21.3 Å³; the perfect host's Ga +0.97 e and 14.6 Å³; the perfect host's P -0.97 e and 26.2 Å³", "elastic_dipole_eV": {"HSE06": [-9.8, 0.5, -9.8, 0.8, -11.8, 0.8], "DD-r²SCAN": [-9.5, 1.0, -9.5, 0.8, -12.1, 0.8], "r²SCAN": [-9.4, 0.6, -9.4, 0.7, -11.7, 0.7]}, "relaxation_volume_Å3": {"HSE06": -11.6, "DD-r²SCAN": -10.6, "r²SCAN": -11.0}, "relaxation_volume_with_the_Fermi_level_at_the_conduction_band_Å3": {"HSE06": -5.1, "DD-r²SCAN": -4.9, "r²SCAN": -4.9}, "slopes_of_the_formation_energy": {"meV_per_%_of_biaxial_strain": {"(0 0 1), (1 0 0)": {"HSE06": 8, "DD-r²SCAN": 4, "r²SCAN": 8}, "(0 1 0)": {"HSE06": 200, "DD-r²SCAN": 199, "r²SCAN": 193}}, "meV_per_%_of_strain_under_uniaxial_stress": {"[1 1 0], [0 1 1]": {"HSE06": -4, "DD-r²SCAN": -6, "r²SCAN": -3}, "[1 -1 0], [0 1 -1]": {"HSE06": 12, "DD-r²SCAN": 10, "r²SCAN": 10}, "[1 0 -1]": {"HSE06": -23, "DD-r²SCAN": -26, "r²SCAN": -25}, "[1 0 1]": {"HSE06": 218, "DD-r²SCAN": 221, "r²SCAN": 214}}}}, {"charge": -3, "net_spin_μB": 1, "structure_in_HSE06": {"point_group_within_0.04_Å": "m", "in_words": "One Cd has 4 P at 2.51 to 2.56 Å, and lies 0.21 Å from a site of Ga, which in the perfect crystal has 4 neighbours at a mean 2.37 Å. A site of Ga, which in the perfect crystal has 4 neighbours at a mean 2.37 Å, is empty, with 4 P at 2.10 to 2.18 Å from its middle. The host's other largest moves are P by 0.37 Å. The largest moments, in μB, are 0.43 on P and 0.18 on P.", "nearest_atoms_Å": ["Cd 1.29 0.01 1.29", "P -0.19 -1.42 -0.19", "P -2.47 -1.33 -2.47", "P -2.54 1.26 -0.02", "P -0.02 1.26 -2.54", "P 2.85 1.45 -0.04", "P -0.04 1.45 2.85", "P 2.80 -1.42 2.80"]}, "Bader_charges_and_volumes_in_HSE06": "Cd +0.61 e and 20.6 Å³", "elastic_dipole_eV": {"HSE06": [-3.7, 0.9, -3.7, 1.0, -5.1, 1.0], "DD-r²SCAN": [-3.4, 1.4, -3.4, 1.0, -5.2, 1.0], "r²SCAN": [-3.8, 0.9, -3.8, 0.7, -5.2, 0.7]}, "relaxation_volume_Å3": {"HSE06": -4.0, "DD-r²SCAN": -3.2, "r²SCAN": -4.1}, "relaxation_volume_with_the_Fermi_level_at_the_conduction_band_Å3": {"HSE06": 5.7, "DD-r²SCAN": 5.4, "r²SCAN": 5.1}, "slopes_of_the_formation_energy": {"meV_per_%_of_biaxial_strain": {"(0 0 1), (1 0 0)": {"HSE06": -3, "DD-r²SCAN": -9, "r²SCAN": -3}, "(0 1 0)": {"HSE06": 81, "DD-r²SCAN": 79, "r²SCAN": 83}}, "meV_per_%_of_strain_under_uniaxial_stress": {"[1 1 0], [1 0 -1], [0 1 1]": {"HSE06": -12, "DD-r²SCAN": -14, "r²SCAN": -10}, "[1 -1 0], [0 1 -1]": {"HSE06": 8, "DD-r²SCAN": 6, "r²SCAN": 6}, "[1 0 1]": {"HSE06": 91, "DD-r²SCAN": 92, "r²SCAN": 93}}}}, {"charge": -4, "net_spin_μB": 0, "structure_in_HSE06": {"point_group_within_0.04_Å": "m", "in_words": "One Cd has 4 P at 2.48 to 2.55 Å, and lies 0.21 Å from a site of Ga, which in the perfect crystal has 4 neighbours at a mean 2.37 Å. A site of Ga, which in the perfect crystal has 4 neighbours at a mean 2.37 Å, is empty, with 4 P at 2.03 to 2.17 Å from its middle. The host's other largest moves are P by 0.40 Å.", "nearest_atoms_Å": ["Cd -1.30 0.05 1.30", "P 0.22 1.28 -0.22", "P 0.04 -1.30 -2.54", "P 2.55 1.19 -2.55", "P 2.54 -1.30 -0.04", "P -2.84 -1.48 -0.01", "P 0.01 -1.48 2.84", "P -2.84 1.37 2.84"]}, "Bader_charges_and_volumes_in_HSE06": "Cd +0.57 e and 20.5 Å³", "elastic_dipole_eV": {"HSE06": [-1.4, -0.2, -1.4, -0.2, 0.4, 0.2], "DD-r²SCAN": [-0.8, 0.3, -0.8, -0.2, 0.4, 0.2], "r²SCAN": [-1.3, -0.2, -1.3, -0.2, 0.4, 0.2]}, "relaxation_volume_Å3": {"HSE06": -1.8, "DD-r²SCAN": -0.8, "r²SCAN": -1.7}, "relaxation_volume_with_the_Fermi_level_at_the_conduction_band_Å3": {"HSE06": 11.1, "DD-r²SCAN": 10.6, "r²SCAN": 10.6}, "slopes_of_the_formation_energy": {"meV_per_%_of_biaxial_strain": {"(0 0 1), (1 0 0)": {"HSE06": 4, "DD-r²SCAN": -2, "r²SCAN": 4}, "(0 1 0)": {"HSE06": 25, "DD-r²SCAN": 19, "r²SCAN": 25}}, "meV_per_%_of_strain_under_uniaxial_stress": {"[1 1 0], [0 1 -1]": {"HSE06": 0, "DD-r²SCAN": -3, "r²SCAN": 0}, "[1 -1 0], [0 1 1]": {"HSE06": 4, "DD-r²SCAN": 1, "r²SCAN": 4}, "[1 0 -1]": {"HSE06": 17, "DD-r²SCAN": 14, "r²SCAN": 16}, "[1 0 1]": {"HSE06": 8, "DD-r²SCAN": 5, "r²SCAN": 8}}}}], "levels": [{"transition": "(-2/-3)", "above_the_valence_band_eV": {"HSE06": 1.34, "DD-r²SCAN": 1.27, "r²SCAN": 0.99}, "growth_of_its_distance_from_the_valence_band_meV_per_GPa": {"HSE06": 47, "DD-r²SCAN": 47, "r²SCAN": 43}, "growth_of_its_distance_from_the_conduction_band_meV_per_GPa": {"HSE06": -68, "DD-r²SCAN": -65, "r²SCAN": -62}}, {"transition": "(-3/-4)", "above_the_valence_band_eV": {"HSE06": 1.7, "DD-r²SCAN": 1.76, "r²SCAN": 1.47}, "growth_of_its_distance_from_the_valence_band_meV_per_GPa": {"HSE06": 14, "DD-r²SCAN": 15, "r²SCAN": 15}, "growth_of_its_distance_from_the_conduction_band_meV_per_GPa": {"HSE06": -34, "DD-r²SCAN": -33, "r²SCAN": -34}}], "agreement_of_the_methods": "Each of the defect's volumes and slopes has 3 methods. Of the 22 that aren't close to zero, they agree on every sign, and their range is a median 10% of the largest size. They agree on the order of the charges' volumes.", "series_in_HSE06": {"hydrostatic_pressure": {"volume_change_%": [-1.5, 0.0, 1.5], "pressure_GPa": [1.36, 0.0, -1.27], "band_gap_eV": [2.246, 2.271, 2.295], "charge_-2": {"change_in_formation_energy_meV": [-105, 0, 83], "mean_distance_from_Cd_to_its_3_nearest_P_Å": [2.528, 2.537, 2.541], "mean_distance_from_an_empty_site_of_Ga_to_its_neighbours_Å": [2.01, 2.036, 2.061]}, "charge_-3": {"change_in_formation_energy_meV": [-47, 0, 8], "mean_distance_from_Cd_to_its_4_nearest_P_Å": [2.525, 2.529, 2.524], "mean_distance_from_an_empty_site_of_Ga_to_its_neighbours_Å": [2.098, 2.15, 2.226]}, "charge_-4": {"change_in_formation_energy_meV": [-26, 0, 5], "mean_distance_from_Cd_to_its_4_nearest_P_Å": [2.513, 2.525, 2.536], "mean_distance_from_an_empty_site_of_Ga_to_its_neighbours_Å": [2.092, 2.13, 2.169]}, "(-2/-3)_above_the_valence_band_eV": [1.401, 1.343, 1.267], "(-3/-4)_above_the_valence_band_eV": [1.717, 1.696, 1.693]}, "biaxial_strain_on_(0 0 1)_unless_another_is_named": {"strain_%": [-2.0, -1.0, 0.0, 1.0, 2.0], "stress_GPa": [-3.21, -1.55, 0.0, 1.46, 2.82], "volume_change_per_unit_strain": 1.14, "band_gap_eV": [2.046, 2.16, 2.271, 2.114, 1.959], "rise_of_the_valence_top_beyond_its_mean_slope_meV": [81, 38, 0, 71, 139], "what_spin–orbit_coupling_would_add_to_that_rise_meV": [0, 0, 0, -18, -24], "charge_-2": {"plane": ["(0 1 0)", "(0 1 0)", null, "(0 0 1)", "(0 0 1)"], "change_in_formation_energy_meV": [-630, -294, 0, -145, -306], "mean_distance_from_Cd_to_its_3_nearest_P_Å": [2.534, 2.536, 2.537, 2.545, 2.549], "mean_distance_from_an_empty_site_of_Ga_to_its_neighbours_Å": [2.02, 2.028, 2.036, 2.062, 2.086]}, "charge_-3": {"plane": ["(0 1 0)", "(0 1 0)", null, "(0 0 1)", "(0 0 1)"], "change_in_formation_energy_meV": [-489, -219, 0, -232, -481], "mean_distance_from_Cd_to_its_4_nearest_P_Å": [2.525, 2.53, 2.529, 2.531, 2.537], "mean_distance_from_an_empty_site_of_Ga_to_its_neighbours_Å": [2.082, 2.109, 2.15, 2.199, 2.239]}, "charge_-4": {"plane": ["(0 1 0)", "(0 1 0)", null, "(0 0 1)", "(0 0 1)"], "change_in_formation_energy_meV": [-426, -191, 0, -292, -598], "mean_distance_from_Cd_to_its_4_nearest_P_Å": [2.508, 2.516, 2.525, 2.534, 2.544], "mean_distance_from_an_empty_site_of_Ga_to_its_neighbours_Å": [2.085, 2.108, 2.13, 2.161, 2.193]}, "(-2/-3)_above_the_valence_band_eV": [1.484, 1.417, 1.343, 1.256, 1.168], "(-3/-4)_above_the_valence_band_eV": [1.759, 1.724, 1.696, 1.635, 1.578]}, "uniaxial_stress_along_[1 1 0]_unless_another_is_named": {"strain_%": [-1.0, 0.0, 1.0], "stress_GPa": [-1.5, 0.0, 1.44], "volume_change_per_unit_strain": 0.56, "band_gap_eV": [2.175, 2.271, 2.183], "rise_of_the_valence_top_beyond_its_mean_slope_meV": [60, 0, 34], "what_spin–orbit_coupling_would_add_to_that_rise_meV": [-17, 0, -6], "charge_-2": {"direction": ["[1 0 1]", null, "[1 0 -1]"], "change_in_formation_energy_meV": [-347, 0, -97], "mean_distance_from_Cd_to_its_3_nearest_P_Å": [2.539, 2.537, 2.541], "mean_distance_from_an_empty_site_of_Ga_to_its_neighbours_Å": [2.04, 2.036, 2.05]}, "charge_-3": {"direction": ["[1 0 1]", null, "[1 1 0]"], "change_in_formation_energy_meV": [-285, 0, -122], "mean_distance_from_Cd_to_its_4_nearest_P_Å": [2.534, 2.529, 2.525], "mean_distance_from_an_empty_site_of_Ga_to_its_neighbours_Å": [2.124, 2.15, 2.184]}, "charge_-4": {"direction": ["[1 0 -1]", null, "[1 1 0]"], "change_in_formation_energy_meV": [-262, 0, -142], "mean_distance_from_Cd_to_its_4_nearest_P_Å": [2.52, 2.525, 2.53], "mean_distance_from_an_empty_site_of_Ga_to_its_neighbours_Å": [2.121, 2.13, 2.145]}, "(-2/-3)_above_the_valence_band_eV": [1.404, 1.343, 1.317], "(-3/-4)_above_the_valence_band_eV": [1.719, 1.696, 1.676]}}, "run_times": ["r²SCAN relaxation and search for lower states of the perfect supercell, in the DFT code (256 atoms): 176 s on 32 vCPUs (AMD EPYC).", "r²SCAN relaxation, in the DFT code, 4 runs (255 atoms): 181 to 497 s each on 16 vCPUs (AMD EPYC 9755, Intel Xeon 6975P-C).", "HSE06 relaxation and search for lower states of the perfect supercell, in the DFT code (256 atoms): 56 s on one H200.", "HSE06 relaxation and search for lower states, in the DFT code, 3 runs (255 atoms): 63 to 83 s each on one H100.", "HSE06 relaxations and searches for lower states under strain of the perfect supercell, in the DFT code, 5 runs (256 atoms): 92 to 179 s each on one H200.", "HSE06 relaxations and searches for lower states under strain of the perfect supercell, in the DFT code (256 atoms): 179 s on one H100.", "HSE06 relaxations and searches for lower states under strain, in the DFT code, 3 runs (255 atoms): 441 to 537 s each on one H100.", "DD-r²SCAN relaxation and search for lower states of the perfect supercell, in the DFT code (256 atoms): 72 s on one H100.", "DD-r²SCAN relaxation and search for lower states, in the DFT code, 3 runs (255 atoms): 79 to 97 s each on one H100.", "r²SCAN relaxation and search for lower states, in the DFT code, 3 runs (255 atoms): 256 to 554 s each on 32 vCPUs (AMD EPYC 9755)."]}